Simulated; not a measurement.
{"formula": "Sr10InRu4O20", "space_group": "I4/m", "property": "magnetic ground state among collinear orders", "method": {"name": "r²SCAN", "program": "dft", "known_error": "On oxides and halides that come out as metals without a U in our tests, it told rightly whether a magnet has a net moment or is an antiferromagnet in 25 of 44, and gave moments to 32 of 38 that have no magnetic order. Its competing phases and elements may have used any of our builds. Put on one zero, their energies agreed within 0.13 meV per atom in nine of ten, but about one magnetic run in fifty ended in another state."}, "notes": ["The moments are spins alone, and a site's is that within a sphere whose radius is about 0.4 of its atom's shortest bond. That holds only a third to three quarters of a 4d or 5d ion's spin.", "A label such as O1 counts that element's sites, in the structure's order.", "Without a U, r²SCAN can turn an insulating oxide or halide with moments into a metal.", "r²SCAN can give a metal moments that are too large, or that the real one lacks, and can choose the wrong order."], "caution": "Some of these results are doubtful; see the notes after them.", "structure": {"cell": {"a": 8.831, "c": 12.624}, "sites": [["Sr", "4e", 0, 0, 0.3557], ["Sr", "16i", 0.1011, 0.2997, 0.1456], ["In", "2a", 0, 0, 0], ["Ru", "8h", 0.2, 0.595, 0], ["O", "4c", 0, 0.5, 0], ["O", "4e", 0, 0, 0.1676], ["O", "8h", 0.1022, 0.7867, 0], ["O", "8h", 0.3016, 0.3965, 0], ["O", "16i", 0.0963, 0.2985, 0.3391]], "relaxed_in": "r²SCAN", "starting_structure": "a guess, made by putting other elements into another crystal's structure, and relaxing or resizing it with learned potentials"}, "values": {"magnetic_order": "ferromagnetic", "kind_of_order_is_decided_in_this_method": false, "net_moment_μB_per_formula_unit": 9.0, "magnetisation_T": 0.21, "site_moments_μB": {"Ru": 1.19, "O1": 0.2, "O3": 0.11, "O4": 0.2, "O5": 0.06}, "spin_polarisation_at_fermi_level_percent": -100, "whole_band_gap_of_the_insulating_spin_eV": 1.66, "list_of_orders": [{"order": "parallel spins", "energy_meV_per_magnetic_atom": 0}, {"order": "spins opposed in none of the Ru–Ru pairs at 3.91 Å, none at 3.93 Å and all at 6.89 Å", "energy_meV_per_magnetic_atom": 1.4}, {"order": "spins opposed in none of the Ru–Ru pairs at 3.91 Å, half at 3.93 Å and none at 6.89 Å", "energy_meV_per_magnetic_atom": 6.4}, {"order": "spins opposed in none of the Ru–Ru pairs at 3.91 Å, half at 3.93 Å and all at 6.89 Å", "energy_meV_per_magnetic_atom": 7.5}, {"order": "spins opposed in all of the Ru–Ru pairs at 3.91 Å, all at 3.93 Å and half at 6.89 Å", "energy_meV_per_magnetic_atom": 124}]}, "ground_state": {"method": "r²SCAN", "program": "dft", "energy_above_hull_meV_per_atom": 1}, "notes_on_the_results": {"notes": ["By their coarse meshes of k-points, the list's energies can be several meV off.", "The polarisation is averaged over about 0.1 eV, and is negative since it favours the minority spin.", "The magnetic order is undecided, since the lowest states are too close to rank with confidence. One of them has opposed spins and no net moment, and the values are for another. The pairs that O bridges at over 140° are Ru–O–Ru at 3.91 Å (180°) and 3.93 Å (179°).", "This is the lowest state found from 13 collinear starts. The list's distances and energies, per Ru, are from rougher runs with fewer k-points, on the structure relaxed from parallel spins. The list leaves out further states, from +16.7 up.", "It is a half-metal, with its gap in the majority spin.", "The ground state leaves out spin–orbit coupling, which is strong on Ru, and can change or remove the moments, and with them the order and any gap."]}}